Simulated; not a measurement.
{"material": "Fm-3m GeTe(100) on P-43m Cu₃TaTe₄(100)", "family": "junctions of semiconductors and insulators", "design": {"substrate": "Cu3TaTe4", "film": "GeTe Fm-3m", "fit": 1}, "method": "One abrupt interface between two stoichiometric slabs in vacuum, at 0 K, with the film strained to the substrate. Indices are on the axes of each space group's standard setting. Each crystal was relaxed beforehand in r²SCAN+rVV10 in VASP. The learned potential PET-MAD ranked its faces and endings, and with D3 chose the arrangement, and but for magnetic metals and some other magnets set the film's thinning and inner displacements and each slab's far face, which DFT holds as they are. r²SCAN+rVV10 in our DFT code (PAW, 480 eV, dipole correction) relaxed up to 6 Å on each side of the interface, and the same atoms of each slab alone, for up to three pairs of endings. The values are those of the pair with the highest work of separation less the cost of its two cuts, which is the potential's less what the bare slabs gain in DFT. Band edges are those of the unstrained bulk crystals in HSE06, plus any spin–orbit shift from r²SCAN in VASP, lined up by the atoms' potentials in each slab's middle, and followed to the interface along any field there.", "check_against_measurements": {"summary": "The valence offsets were compared with published measurements on 103 pairs, whatever face was measured, and the conduction offsets on 40, many of them derived from measured gaps. They were 0.91 and 0.93 eV off (root mean square). Half of the valence offsets were within 0.38 eV, but 19 missed by over 1 eV, and the worst by 3.9 eV. Sorted afterwards, those with a face that is said to be made neutral by a partly filled plane, or with a warning of a field, did no better than predicting no change, and those with a gap of over 6 eV were about 1.2 eV off. The work and the dipole are unchecked. About a fifth of the library was added after this comparison: most of its magnets, ordered alloys and semimetals, every crystal of over 24 atoms, and those with Pr, Nd or a noble gas.", "properties": {"valence offset": {"bar": "missed, with a mean error in a change of 0.92 eV, against a bar of 0.35 and 1.76 for predicting no change", "least_change_taken_as_resolved": "0.95 eV"}, "conduction offset": {"bar": "missed, with a mean error in a change of 0.70 eV, against a bar of 0.35 and 1.42 for predicting no change", "least_change_taken_as_resolved": "0.95 eV"}}}, "known_limit": "Our DFT code often warns that a k-mesh, which is shifted off Γ, lacks the crystal's symmetry. For 107 bulk crystals with that warning, the HSE06 gaps were within 0.1 eV of VASP's. Its effect on the slabs is untested.", "warnings": ["Spin–orbit coupling may close or invert GeTe's gap, which these edges don't allow for, so they may be out by a few tenths of an eV.", "Nothing tests how far the two crystals would react in time, or whether this interface could be grown. Other faces, endings or oxygen contents can give very different values."], "caution": "Some of these results are doubtful; see the notes after them.", "substrate": {"formula": "Cu3TaTe4", "space_group": "P-43m", "lattice_lengths_A": [5.907, 5.907, 5.907], "face": "(100)", "cells_in_the_ending": 2, "outer_planes_before_relaxing": "Cu, Te₄ at 1.4 Å, Cu₄Ta₂ at 3.0 Å", "on_the_relaxed_bare_face": "each element's outermost atom lies at a depth of 0.0 Å for Cu, 1.0 Å for Te and 2.6 Å for Ta", "hse06_gap_eV": 1.63, "r2scan_rvv10_gap_without_spin_orbit_coupling_eV": 1.26, "spin_orbit_coupling_included": true, "bare_ionisation_energy_eV": 4.78, "bare_electron_affinity_eV": 3.14}, "film": {"formula": "GeTe", "space_group": "Fm-3m", "lattice_lengths_A": [5.945, 5.945, 5.945], "face": "(100)", "cells_in_the_ending": 1, "outer_planes_before_relaxing": "GeTe, GeTe at 3.0 Å", "on_the_relaxed_bare_face": "each element's outermost atom lies at a depth of 0.0 Å for Te and 0.2 Å for Ge", "note": "The lattice lengths are the unstrained crystal's, and the bare levels the strained film's.", "hse06_gap_eV": 0.28, "r2scan_rvv10_gap_without_spin_orbit_coupling_eV": 0.12, "spin_orbit_coupling_included": true, "bare_ionisation_energy_eV": 4.3, "bare_electron_affinity_eV": 4.02}, "fit": "4 cells of GeTe(100) on 2 of Cu₃TaTe₄(100), with [001] along [001], in 69.8 Å² and 128 atoms; the film is strained by −0.6% and −0.6% in the plane and +0.2% along its normal", "values": {"valence_offset_eV": 0.96, "conduction_offset_eV": -0.39, "work_of_separation_J_per_m2": 0.71, "shortest_distance_across_A": 2.67, "interface_dipole_eV": 0.49, "alignment": "straddling (type I), with the lower conduction edge in GeTe and the higher valence edge in GeTe"}, "standard_errors": {}, "definitions": {"valence_offset_eV": "The film's valence edge less the substrate's.", "conduction_offset_eV": "The film's conduction edge less the substrate's.", "work_of_separation_J_per_m2": "The energy to part the interface into two relaxed slabs, with the film still strained.", "shortest_distance_across_A": "The shortest distance between an atom of the substrate and one of the film.", "interface_dipole_eV": "How far joining raises the film's levels against the substrate's, from where a common vacuum level puts them."}, "search": ["the learned potential PET-MAD, with D3's dispersion, relaxed 32 placings, and has a work of separation of 0.75 J/m² for this one", "Cu₃TaTe₄(100) is made neutral by a partly filled outer plane, and ends, before relaxing and in 2 cells of its face, in Cu, Te₄ at 1.4 Å, Cu₄Ta₂ at 3.0 Å", "GeTe ends, before relaxing and in one cell of its face, in GeTe, GeTe at 3.0 Å"], "other_endings": [], "bonding": "shortest distance across 2.67 Å (Te–Cu, the film's atom first); contacts within 1.17 times their covalent radii and 0.7 Å of both atoms' shortest: Te–Cu 2.9 per nm² at 2.67–2.75 Å, Ge–Cu 2.9 per nm² at 2.76–2.94 Å", "structure": {"cell_A": [[0.0, 5.907, 0.0], [-11.815, 0.0, 0.0], [0.0, 0.0, 60.48]], "symbols": "Cu Te Te Te Te Cu Cu Ta Cu Cu Ta Te Te Te Te Cu Cu Te Te Te Te Cu Cu Ta Cu Cu Ta Te Te Te Te Cu Cu Te Te Te Te Cu Cu Ta Cu Cu Ta Te Te Te Te Cu Cu Te Te Te Te Cu Cu Ta Cu Cu Ta Te Te Te Te Cu Ge Te Ge Te Ge Te Ge Te Ge Te Ge Te Ge Te Ge Te Ge Te Ge Te Ge Te Ge Te Ge Te Ge Te Ge Te Ge Te Ge Te Ge Te Ge Te Ge Te Ge Te Ge Te Ge Te Ge Te Ge Te Ge Te Ge Te Ge Te Ge Te Ge Te Ge Te Ge Te", "substrate_atoms": 64, "positions_from_the_learned_potential_A": [[-2.96, 2.95, 7.39], [-1.37, 4.52, 8.47], [-4.54, 1.39, 8.47], [-7.37, 4.46, 8.42], [-10.35, 1.45, 8.42], [-11.8, 2.9, 9.98], [-2.96, 5.91, 9.98], [-2.96, 2.95, 10.02], [-5.93, 3.0, 9.98], [-8.87, 5.91, 9.97], [-8.86, 2.95, 9.96], [-4.49, 4.49, 11.53], [-1.43, 1.41, 11.52], [-10.4, 4.48, 11.51], [-7.33, 1.42, 11.51], [-2.95, 2.95, 12.93], [-8.86, 2.95, 12.93], [-1.42, 4.48, 14.36], [-4.48, 1.42, 14.36], [-7.33, 4.48, 14.36], [-10.39, 1.42, 14.36], [0.0, 2.95, 15.89], [-2.95, 0.0, 15.89], [-2.95, 2.95, 15.89], [-5.91, 2.95, 15.89], [-8.86, 0.0, 15.89], [-8.86, 2.95, 15.89], [-4.48, 4.48, 17.42], [-1.42, 1.42, 17.42], [-10.39, 4.48, 17.42], [-7.33, 1.42, 17.42], [-2.95, 2.95, 18.84], [-8.86, 2.95, 18.84], [-1.42, 4.48, 20.26], [-4.48, 1.42, 20.26], [-7.33, 4.48, 20.26], [-10.39, 1.42, 20.26], [0.0, 2.95, 21.79], [-2.95, 0.0, 21.79], [-2.95, 2.95, 21.79], [-5.91, 2.95, 21.79], [-8.86, 0.0, 21.79], [-8.86, 2.95, 21.79], [-4.48, 4.48, 23.32], [-1.42, 1.42, 23.32], [-10.39, 4.48, 23.32], [-7.33, 1.42, 23.32], [-2.95, 2.95, 24.75], [-8.86, 2.95, 24.75], [-1.43, 4.48, 26.16], [-4.48, 1.41, 26.17], [-7.31, 4.47, 26.16], [-10.39, 1.42, 26.14], [-0.01, 2.93, 27.66], [-2.95, 5.9, 27.71], [-2.95, 2.94, 27.71], [-5.9, 2.95, 27.7], [-8.83, 0.02, 27.65], [-8.87, 2.97, 27.68], [-4.48, 4.47, 29.23], [-1.4, 1.42, 29.22], [-10.45, 4.56, 29.12], [-7.34, 1.43, 29.23], [-8.91, 3.1, 30.58], [-1.44, 4.41, 52.9], [-1.25, 1.26, 53.09], [-1.39, 1.4, 50.24], [-1.26, 4.23, 50.12], [-1.32, 4.29, 47.11], [-1.32, 1.34, 47.11], [-1.32, 1.34, 44.13], [-1.32, 4.29, 44.13], [-1.32, 4.29, 41.15], [-1.32, 1.34, 41.15], [-1.32, 1.34, 38.18], [-1.32, 4.29, 38.18], [-1.44, 4.37, 35.06], [-1.27, 1.34, 35.19], [-1.53, 1.52, 32.22], [-1.31, 4.33, 32.21], [-7.35, 4.41, 52.9], [-7.16, 1.26, 53.09], [-7.29, 1.4, 50.24], [-7.17, 4.23, 50.12], [-7.23, 4.29, 47.11], [-7.23, 1.34, 47.11], [-7.23, 1.34, 44.13], [-7.23, 4.29, 44.13], [-7.23, 4.29, 41.15], [-7.23, 1.34, 41.15], [-7.23, 1.34, 38.18], [-7.23, 4.29, 38.18], [-7.32, 4.19, 35.12], [-7.17, 1.34, 35.2], [-7.39, 1.18, 32.37], [-7.17, 4.31, 32.23], [-4.39, 1.46, 52.9], [-4.2, 4.22, 53.09], [-4.34, 4.35, 50.24], [-4.21, 1.28, 50.12], [-4.27, 1.34, 47.11], [-4.27, 4.29, 47.11], [-4.27, 4.29, 44.13], [-4.27, 1.34, 44.13], [-4.27, 1.34, 41.15], [-4.27, 4.29, 41.15], [-4.27, 4.29, 38.18], [-4.27, 1.34, 38.18], [-4.36, 1.31, 35.05], [-4.23, 4.36, 35.18], [-4.39, 4.17, 32.18], [-4.27, 1.42, 32.2], [-10.3, 1.46, 52.9], [-10.11, 4.22, 53.09], [-10.25, 4.35, 50.24], [-10.12, 1.28, 50.12], [-10.18, 1.34, 47.11], [-10.18, 4.29, 47.11], [-10.18, 4.29, 44.13], [-10.18, 1.34, 44.13], [-10.18, 1.34, 41.15], [-10.18, 4.29, 41.15], [-10.18, 4.29, 38.18], [-10.18, 1.34, 38.18], [-10.3, 1.39, 35.14], [-10.13, 4.25, 35.2], [-10.4, 4.36, 32.34], [-10.16, 1.25, 32.23]], "relaxed_positions_A": [[-2.96, 2.95, 7.39], [-1.37, 4.52, 8.47], [-4.54, 1.39, 8.47], [-7.37, 4.46, 8.42], [-10.35, 1.45, 8.42], [-11.8, 2.9, 9.98], [-2.96, 5.91, 9.98], [-2.96, 2.95, 10.02], [-5.93, 3.0, 9.98], [-8.87, 5.91, 9.97], [-8.86, 2.95, 9.96], [-4.49, 4.49, 11.53], [-1.43, 1.41, 11.52], [-10.4, 4.48, 11.51], [-7.33, 1.42, 11.51], [-2.95, 2.95, 12.93], [-8.86, 2.95, 12.93], [-1.42, 4.48, 14.36], [-4.48, 1.42, 14.36], [-7.33, 4.48, 14.36], [-10.39, 1.42, 14.36], [0.0, 2.95, 15.89], [-2.95, 0.0, 15.89], [-2.95, 2.95, 15.89], [-5.91, 2.95, 15.89], [-8.86, 0.0, 15.89], [-8.86, 2.95, 15.89], [-4.48, 4.48, 17.42], [-1.42, 1.42, 17.42], [-10.39, 4.48, 17.42], [-7.33, 1.42, 17.42], [-2.95, 2.95, 18.84], [-8.86, 2.95, 18.84], [-1.42, 4.48, 20.26], [-4.48, 1.42, 20.26], [-7.33, 4.48, 20.26], [-10.39, 1.42, 20.26], [0.0, 2.95, 21.79], [-2.95, 0.0, 21.79], [-2.95, 2.95, 21.79], [-5.91, 2.95, 21.79], [-8.86, 0.0, 21.79], [-8.86, 2.95, 21.79], [-4.48, 4.48, 23.32], [-1.42, 1.42, 23.32], [-10.39, 4.48, 23.32], [-7.33, 1.42, 23.32], [-2.95, 2.95, 24.75], [-8.86, 2.95, 24.75], [-1.41, 4.47, 26.16], [-4.47, 1.41, 26.16], [-7.31, 4.48, 26.14], [-10.38, 1.42, 26.15], [0.0, 2.93, 27.68], [-2.94, 5.9, 27.7], [-2.94, 2.94, 27.7], [-5.87, 2.97, 27.67], [-8.84, 0.0, 27.65], [-8.85, 2.95, 27.67], [-4.45, 4.46, 29.23], [-1.41, 1.42, 29.22], [-10.4, 4.51, 29.16], [-7.29, 1.41, 29.17], [-8.81, 3.04, 30.55], [-1.46, 4.49, 52.95], [-1.27, 1.34, 53.13], [-1.41, 1.47, 50.28], [-1.28, 4.31, 50.16], [-1.34, 4.37, 47.15], [-1.34, 1.41, 47.15], [-1.34, 1.41, 44.17], [-1.34, 4.37, 44.17], [-1.34, 4.37, 41.2], [-1.34, 1.41, 41.2], [-1.34, 1.41, 38.22], [-1.34, 4.37, 38.22], [-1.47, 4.31, 35.09], [-1.33, 1.43, 35.21], [-1.55, 1.33, 32.32], [-1.35, 4.38, 32.23], [-7.37, 4.49, 52.95], [-7.18, 1.34, 53.13], [-7.32, 1.47, 50.28], [-7.19, 4.31, 50.16], [-7.25, 4.37, 47.15], [-7.25, 1.41, 47.15], [-7.25, 1.41, 44.17], [-7.25, 4.37, 44.17], [-7.25, 4.37, 41.2], [-7.25, 1.41, 41.2], [-7.25, 1.41, 38.22], [-7.25, 4.37, 38.22], [-7.37, 4.22, 35.18], [-7.23, 1.4, 35.25], [-7.43, 1.25, 32.44], [-7.21, 4.36, 32.24], [-4.42, 1.53, 52.95], [-4.23, 4.29, 53.13], [-4.36, 4.43, 50.28], [-4.24, 1.35, 50.16], [-4.3, 1.41, 47.15], [-4.3, 4.37, 47.15], [-4.3, 4.37, 44.17], [-4.3, 1.41, 44.17], [-4.3, 1.41, 41.2], [-4.3, 4.37, 41.2], [-4.3, 4.37, 38.22], [-4.3, 1.41, 38.22], [-4.41, 1.29, 35.08], [-4.29, 4.38, 35.2], [-4.39, 4.14, 32.29], [-4.3, 1.39, 32.22], [-10.33, 1.53, 52.95], [-10.13, 4.29, 53.13], [-10.27, 4.43, 50.28], [-10.14, 1.35, 50.16], [-10.21, 1.41, 47.15], [-10.21, 4.37, 47.15], [-10.21, 4.37, 44.17], [-10.21, 1.41, 44.17], [-10.21, 1.41, 41.2], [-10.21, 4.37, 41.2], [-10.21, 4.37, 38.22], [-10.21, 1.41, 38.22], [-10.34, 1.36, 35.21], [-10.19, 4.35, 35.26], [-10.4, 4.26, 32.45], [-10.2, 1.38, 32.23]], "largest_force_eV_per_A": 0.069}, "notes_on_the_results": {"warnings": ["Cu₃TaTe₄'s bare levels, and so the dipole, are those of its partly filled plane, and may be far from a real surface's. So may the line-up, where the crystals hardly bond."]}, "run_times": ["structure search with the learned potential PET-MAD and D3 (128 atoms): 172 s on 16 vCPUs (AMD EPYC).", "r²SCAN+rVV10 potentials and edges of a bulk crystal in our DFT code, 2 runs (2 to 8 atoms): 3 to 8 s each on 16 vCPUs (AMD EPYC).", "HSE06 band edges of a bulk crystal in our DFT code, 2 runs (2 to 8 atoms): 5 to 18 s each on 16 vCPUs (AMD EPYC).", "r²SCAN+rVV10 relaxation of a slab in our DFT code, 3 runs (64 to 128 atoms): 46 to 693 s each on 16 vCPUs (AMD EPYC, Intel Xeon).", "r²SCAN+rVV10 single point of a slab in our DFT code, 3 runs (64 to 128 atoms): 30 to 199 s each on 16 vCPUs (AMD EPYC, Intel Xeon)."]}